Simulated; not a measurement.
{"material": "Cmcm ZrGe₂(021) on C2/c ZnSiO₃(010)", "family": "metals on semiconductors and insulators", "design": {"substrate": "ZnSiO3", "film": "ZrGe2", "fit": 1}, "method": "One abrupt interface between two stoichiometric slabs in vacuum, at 0 K, with the film strained to the substrate. Indices are on the axes of each space group's standard setting. Each crystal was relaxed beforehand in r²SCAN+rVV10 in VASP. The learned potential PET-MAD ranked its faces and endings, and with D3 chose the arrangement, and but for magnetic metals and some other magnets set the film's thinning and inner displacements and each slab's far face, which DFT holds as they are. r²SCAN+rVV10 in our DFT code (PAW, 480 eV, dipole correction) relaxed up to 6 Å on each side of the interface, and the same atoms of each slab alone, for up to three pairs of endings. The values are those of the pair with the highest work of separation less the cost of its two cuts, which is the potential's less what the bare slabs gain in DFT. Band edges are those of the unstrained bulk crystals in HSE06, plus any spin–orbit shift from r²SCAN in VASP, lined up by the atoms' potentials in each slab's middle, and followed to the interface along any field there.", "check_against_measurements": {"summary": "The barriers were compared with published measurements on 249 pairs, whatever face was measured and with a pair's two barriers related by its measured gap, and were 0.45 eV off for electrons and 0.53 for holes (root mean square), with the largest misses on wide gaps. Their differences between two substrates under one metal beat predicting none, though for electrons only narrowly without the gaps of over 5 eV, but those between two metals on one substrate didn't: they were 0.44 eV off against 0.38, though 70% of those measured at 0.2 eV or more had the right sign. The works were compared with those of 62 pairs, mostly from liquid drops on ceramics or glass and then raised by 28% (the median by which the solid metals' calculated surface energies exceed their liquids' measured surface tensions), and were 0.76 J/m² too high on average, most of all on nitrides, SiC and diamond, and their differences were worse than predicting none (1.04 against 0.54 J/m²). The dipole is unchecked. Where two metals' barriers were calculated to differ by 0.65 eV or more, the measured difference was typically a third of that, so a ranking of metals is the calculation's, and may not hold in real contacts. The 25 electron barriers that were calculated at 0.6 eV or less, with 1.5 eV or more for holes, were 0.5 eV too low on average. About a fifth of the library was added after this comparison: most of its magnets, ordered alloys and semimetals, every crystal of over 24 atoms, and those with Pr, Nd or a noble gas. Eleven electron barriers with those metals, seven of them Cr's, were then 0.77 eV off, or 0.43 without Cr on BN, which was 2.2 eV too low. Three more were stopped unfinished.", "properties": {"electron barrier": {"bar": "missed, with an error in a change of substrate of 0.63 eV, against a bar of 0.40 and 1.31 for predicting no change", "least_change_taken_as_resolved": "0.65 eV"}, "hole barrier": {"bar": "missed, with an error in a change of substrate of 0.80 eV, against a bar of 0.40 and 1.71 for predicting no change", "least_change_taken_as_resolved": "0.8 eV"}}, "failed": {"a barrier's change between two metals on one substrate": "an error of 0.44 eV, against a bar of 0.40 and 0.38 for predicting no change", "work of separation": "an error in a change of 1.04 J/m², against a bar of 0.45 and 0.54 for predicting no change"}}, "known_limit": "Against measurements of liquid metals on crystals with a gap, this method's works of separation did worse than predicting no change. They are those of ideal, clean faces, and can be many times the measured ones, above all on diamond, SiC and nitrides.", "warnings": ["Nothing tests how far the two crystals would react in time, or whether this interface could be grown. Other faces, endings or oxygen contents can give very different values."], "caution": "Some of these results are doubtful; see the notes after them.", "substrate": {"formula": "ZnSiO3", "space_group": "C2/c", "lattice_lengths_A": [9.714, 9.108, 5.284], "face": "(010)", "cells_in_the_ending": 1, "outer_planes_before_relaxing": "ZnO₂, ZnSi₂O₂ at 1.6 Å, O₂ at 2.1 Å, O₂ at 2.7 Å (the cut goes through a plane of Zn₂O₄, and leaves it partly filled, with ZnO₂)", "on_the_relaxed_bare_face": "each element's outermost atom lies at a depth of 0.0 Å for O, 0.1 Å for Zn and 1.4 Å for Si", "hse06_gap_eV": 5.55, "r2scan_rvv10_gap_without_spin_orbit_coupling_eV": 4.15, "spin_orbit_coupling_included": true, "bare_ionisation_energy_eV": 8.54, "bare_electron_affinity_eV": 2.99}, "film": {"formula": "ZrGe2", "space_group": "Cmcm", "lattice_lengths_A": [3.81, 15.131, 3.762], "face": "(021)", "cells_in_the_ending": 1, "outer_planes_before_relaxing": "Ge, Ge at 0.4 Å, Zr₂ at 1.2 Å, Ge at 2.1 Å", "on_the_relaxed_bare_face": "each element's outermost atom lies at a depth of 0.0 Å for Ge and 1.1 Å for Zr", "note": "The lattice lengths are the unstrained crystal's, and the bare levels the strained film's.", "bare_work_function_eV": 4.74}, "fit": "3 cells of ZrGe₂(021) on 2 of ZnSiO₃(010), with [3-12] along [100], in 95.8 Å² and 232 atoms; the film is strained by +4.3% and −4.9% in the plane and +0.4% along its normal", "values": {"electron_barrier_eV": 1.47, "hole_barrier_eV": 4.08, "work_of_separation_J_per_m2": 0.85, "shortest_distance_across_A": 2.17, "interface_dipole_eV": 0.27}, "standard_errors": {}, "definitions": {"electron_barrier_eV": "The substrate's conduction edge less the Fermi level.", "hole_barrier_eV": "The Fermi level less the substrate's valence edge.", "work_of_separation_J_per_m2": "The energy to part the interface into two relaxed slabs, with the film still strained.", "shortest_distance_across_A": "The shortest distance between an atom of the substrate and one of the film.", "interface_dipole_eV": "How far joining raises the film's levels against the substrate's, from where a common vacuum level puts them."}, "search": ["the learned potential PET-MAD, with D3's dispersion, relaxed 32 placings, and has a work of separation of 0.93 J/m² for this one", "ZnSiO₃ ends, before relaxing and in one cell of its face, in ZnO₂, ZnSi₂O₂ at 1.6 Å, O₂ at 2.1 Å, O₂ at 2.7 Å (the cut goes through a plane of Zn₂O₄, and leaves it partly filled, with ZnO₂)", "ZrGe₂ ends, before relaxing and in one cell of its face, in Ge, Ge at 0.4 Å, Zr₂ at 1.2 Å, Ge at 2.1 Å"], "other_endings": [], "bonding": "shortest distance across 2.17 Å (Zr–O, the film's atom first); contacts within 1.17 times their covalent radii and 0.7 Å of both atoms' shortest: Zr–O 4.2 per nm² at 2.17–2.36 Å, Ge–Zn 3.1 per nm² at 2.40–2.56 Å, Zr–Zn 1.0 per nm² at 2.96 Å", "structure": {"cell_A": [[-3.486, 9.067, 0.0], [-10.567, 0.0, 0.0], [0.0, 0.0, 44.8]], "symbols": "Zn O O Zn Si Si O O O O O O O O Si Si Zn Zn O O O O Zn Zn Si Si O O O O O O O O Si Si Zn Zn O O O O Zn Zn Si Si O O O O O O O O Si Si Zn Zn O O O O Zn Zn Si Si O O O O O O O O Si Si Zn O O Zn Zn O O Zn Si Si O O O O O O O O Si Si Zn Zn O O O O Zn Zn Si Si O O O O O O O O Si Si Zn Zn O O O O Zn Zn Si Si O O O O O O O O Si Si Zn Zn O O O O Zn Zn Si Si O O O O O O O O Si Si Zn O O Zn Ge Ge Zr Zr Ge Ge Ge Ge Zr Zr Ge Ge Ge Ge Zr Zr Ge Ge Ge Ge Zr Zr Ge Ge Ge Ge Zr Zr Ge Ge Ge Ge Zr Zr Ge Ge Ge Ge Zr Zr Ge Ge Ge Ge Zr Zr Ge Ge Ge Ge Zr Zr Ge Ge Ge Ge Zr Zr Ge Ge Ge Ge Zr Zr Ge Ge Ge Ge Zr Zr Ge Ge", "substrate_atoms": 160, "positions_from_the_learned_potential_A": [[-6.61, 0.0, 6.64], [-11.45, 7.88, 6.54], [-5.25, 1.19, 6.55], [-3.06, 4.53, 8.09], [-11.97, 7.21, 7.9], [-4.72, 1.85, 7.91], [-12.06, 5.59, 7.93], [-9.91, 3.48, 7.93], [-13.48, 7.74, 8.35], [-3.2, 1.32, 8.35], [-0.55, 1.36, 9.04], [-10.85, 7.71, 9.03], [-2.09, 3.4, 9.54], [-4.04, 5.66, 9.54], [-2.07, 1.77, 9.47], [-9.33, 7.29, 9.47], [-10.99, 4.53, 9.52], [-3.06, 4.53, 10.98], [-2.42, 1.08, 10.87], [-8.99, 7.99, 10.88], [-9.9, 3.45, 11.06], [-12.07, 5.62, 11.05], [-9.25, 0.0, 11.08], [-10.09, 9.07, 12.3], [-10.22, 2.75, 12.47], [-11.76, 6.32, 12.47], [-4.94, 1.12, 12.47], [-11.76, 7.95, 12.47], [-11.68, 3.24, 12.99], [-10.3, 5.82, 12.99], [-2.37, 5.82, 13.5], [-3.76, 3.24, 13.5], [-9.12, 7.95, 14.02], [-2.3, 1.12, 14.02], [-3.84, 6.32, 14.02], [-2.29, 2.75, 14.02], [-12.73, 9.07, 14.19], [-10.09, 9.07, 15.4], [-4.15, 5.64, 15.45], [-1.98, 3.43, 15.45], [-11.65, 7.96, 15.59], [-5.04, 1.1, 15.59], [-10.99, 4.53, 15.64], [-3.06, 4.53, 16.85], [-11.96, 7.28, 17.03], [-4.74, 1.78, 17.03], [-11.96, 5.65, 17.03], [-10.01, 3.41, 17.03], [-13.43, 7.78, 17.54], [-3.27, 1.29, 17.54], [-0.63, 1.29, 18.05], [-10.78, 7.78, 18.05], [-2.09, 3.41, 18.57], [-4.04, 5.65, 18.57], [-2.09, 1.78, 18.57], [-9.32, 7.28, 18.57], [-10.99, 4.53, 18.74], [-3.07, 4.53, 19.95], [-2.4, 1.1, 20.0], [-9.0, 7.98, 20.0], [-9.86, 3.43, 20.16], [-12.05, 5.55, 20.22], [-12.7, 9.02, 20.06], [-10.07, 9.04, 21.45], [-10.21, 2.72, 21.54], [-11.74, 6.26, 21.62], [-4.92, 1.16, 21.58], [-11.74, 7.89, 21.54], [-11.69, 3.19, 22.02], [-10.21, 5.84, 22.1], [-2.35, 5.84, 22.69], [-3.72, 3.26, 22.69], [-8.99, 8.01, 23.04], [-2.32, 1.08, 23.09], [-3.85, 6.4, 23.08], [-2.23, 2.69, 23.12], [-12.73, 8.99, 23.01], [-4.53, 5.79, 24.43], [-1.63, 3.37, 24.48], [-10.2, 3.92, 24.47], [-1.32, 0.0, 6.64], [-6.16, 7.88, 6.54], [-10.54, 1.19, 6.55], [-8.34, 4.53, 8.09], [-6.68, 7.21, 7.9], [-10.0, 1.85, 7.91], [-6.78, 5.59, 7.93], [-4.63, 3.48, 7.93], [-8.2, 7.74, 8.35], [-8.48, 1.32, 8.35], [-5.83, 1.36, 9.04], [-5.57, 7.71, 9.03], [-7.37, 3.4, 9.54], [-9.32, 5.66, 9.54], [-7.35, 1.77, 9.47], [-4.05, 7.29, 9.47], [-5.7, 4.53, 9.52], [-8.35, 4.53, 10.98], [-7.7, 1.08, 10.87], [-3.71, 7.99, 10.88], [-4.62, 3.45, 11.06], [-6.79, 5.62, 11.05], [-3.96, 0.0, 11.08], [-4.81, 9.07, 12.3], [-4.93, 2.75, 12.47], [-6.48, 6.32, 12.47], [-10.22, 1.12, 12.47], [-6.47, 7.95, 12.47], [-6.4, 3.24, 12.99], [-5.01, 5.82, 12.99], [-7.65, 5.82, 13.5], [-9.04, 3.24, 13.5], [-3.83, 7.95, 14.02], [-7.58, 1.12, 14.02], [-9.12, 6.32, 14.02], [-7.57, 2.75, 14.02], [-7.45, 9.07, 14.19], [-4.81, 9.07, 15.4], [-9.43, 5.64, 15.45], [-7.27, 3.43, 15.45], [-6.37, 7.96, 15.59], [-10.33, 1.1, 15.59], [-5.71, 4.53, 15.64], [-8.35, 4.53, 16.85], [-6.68, 7.28, 17.03], [-10.02, 1.78, 17.03], [-6.68, 5.65, 17.03], [-4.73, 3.41, 17.03], [-8.14, 7.78, 17.54], [-8.55, 1.29, 17.54], [-5.91, 1.29, 18.05], [-5.5, 7.78, 18.05], [-7.37, 3.41, 18.57], [-9.32, 5.65, 18.57], [-7.38, 1.78, 18.57], [-4.03, 7.28, 18.57], [-5.71, 4.53, 18.74], [-8.35, 4.53, 19.91], [-7.68, 1.08, 20.0], [-3.72, 7.98, 20.0], [-4.66, 3.49, 20.23], [-6.84, 5.62, 20.19], [-3.97, 0.03, 20.08], [-1.31, 0.01, 21.47], [-4.91, 2.79, 21.65], [-6.45, 6.34, 21.56], [-10.18, 1.1, 21.52], [-6.49, 7.95, 21.55], [-6.39, 3.22, 22.25], [-4.93, 5.89, 21.95], [-7.52, 5.84, 22.78], [-9.09, 3.2, 22.71], [-3.78, 8.02, 23.07], [-7.65, 0.97, 23.02], [-9.07, 6.42, 23.14], [-7.59, 2.56, 23.17], [-3.92, 0.05, 23.05], [-9.5, 5.77, 24.57], [-7.3, 3.13, 24.65], [-6.31, 4.93, 24.39], [-6.16, 8.95, 38.26], [-2.78, 7.0, 37.96], [-8.81, 8.45, 37.14], [-5.85, 6.49, 36.92], [-3.43, 5.06, 36.35], [-2.9, 0.03, 35.78], [-4.32, 7.83, 34.97], [-9.75, 9.05, 34.52], [-7.45, 7.52, 33.76], [-4.35, 5.56, 33.51], [-4.39, 1.04, 32.82], [-5.07, 8.21, 32.44], [-3.01, 7.0, 31.53], [-8.4, 8.12, 31.14], [-6.08, 6.62, 30.46], [-5.36, 1.64, 30.17], [-3.03, 0.17, 29.52], [-3.76, 7.31, 28.96], [-9.86, 9.04, 28.18], [-6.81, 7.27, 27.77], [-4.45, 5.7, 26.7], [-4.0, 0.71, 26.9], [-5.25, 8.37, 25.99], [-12.45, 6.31, 25.74], [-10.88, 2.9, 38.26], [-7.5, 0.96, 37.96], [-2.96, 2.4, 37.14], [-10.58, 0.45, 36.92], [-11.64, 8.09, 36.35], [-11.11, 3.05, 35.78], [-9.04, 1.79, 34.97], [-3.91, 3.0, 34.52], [-1.6, 1.48, 33.76], [-12.56, 8.58, 33.51], [-2.03, 4.07, 32.82], [-9.79, 2.16, 32.44], [-7.73, 0.95, 31.53], [-2.56, 2.08, 31.14], [-0.24, 0.57, 30.41], [-3.0, 4.66, 30.17], [-11.28, 3.14, 29.42], [-8.39, 1.27, 29.03], [-4.1, 3.13, 28.17], [-1.11, 1.14, 27.62], [-12.77, 8.68, 27.1], [-1.74, 3.7, 26.64], [-9.8, 2.07, 26.04], [-6.58, 0.09, 25.7], [-8.52, 5.92, 38.26], [-5.14, 3.98, 37.96], [-11.17, 5.42, 37.14], [-8.22, 3.47, 36.92], [-5.79, 2.04, 36.35], [-8.75, 6.07, 35.78], [-6.68, 4.81, 34.97], [-12.11, 6.02, 34.52], [-9.81, 4.5, 33.76], [-6.71, 2.54, 33.51], [-10.24, 7.09, 32.82], [-7.43, 5.19, 32.44], [-5.37, 3.98, 31.53], [-10.76, 5.1, 31.14], [-8.46, 3.59, 30.43], [-11.21, 7.67, 30.19], [-8.91, 6.16, 29.43], [-6.15, 4.37, 28.89], [-12.21, 6.05, 28.2], [-9.4, 4.05, 27.67], [-6.97, 2.58, 26.87], [-9.84, 6.64, 26.7], [-7.38, 5.31, 26.52], [-4.35, 3.07, 25.7]], "relaxed_positions_A": [[-6.61, 0.0, 6.64], [-11.45, 7.88, 6.54], [-5.25, 1.19, 6.55], [-3.06, 4.53, 8.09], [-11.97, 7.21, 7.9], [-4.72, 1.85, 7.91], [-12.06, 5.59, 7.93], [-9.91, 3.48, 7.93], [-13.48, 7.74, 8.35], [-3.2, 1.32, 8.35], [-0.55, 1.36, 9.04], [-10.85, 7.71, 9.03], [-2.09, 3.4, 9.54], [-4.04, 5.66, 9.54], [-2.07, 1.77, 9.47], [-9.33, 7.29, 9.47], [-10.99, 4.53, 9.52], [-3.06, 4.53, 10.98], [-2.42, 1.08, 10.87], [-8.99, 7.99, 10.88], [-9.9, 3.45, 11.06], [-12.07, 5.62, 11.05], [-9.25, 0.0, 11.08], [-10.09, 9.07, 12.3], [-10.22, 2.75, 12.47], [-11.76, 6.32, 12.47], [-4.94, 1.12, 12.47], [-11.76, 7.95, 12.47], [-11.68, 3.24, 12.99], [-10.3, 5.82, 12.99], [-2.37, 5.82, 13.5], [-3.76, 3.24, 13.5], [-9.12, 7.95, 14.02], [-2.3, 1.12, 14.02], [-3.84, 6.32, 14.02], [-2.29, 2.75, 14.02], [-12.73, 9.07, 14.19], [-10.09, 9.07, 15.4], [-4.15, 5.64, 15.45], [-1.98, 3.43, 15.45], [-11.65, 7.96, 15.59], [-5.04, 1.1, 15.59], [-10.99, 4.53, 15.64], [-3.06, 4.53, 16.85], [-11.96, 7.28, 17.03], [-4.74, 1.78, 17.03], [-11.96, 5.65, 17.03], [-10.01, 3.41, 17.03], [-13.43, 7.78, 17.54], [-3.27, 1.29, 17.54], [-0.63, 1.29, 18.05], [-10.78, 7.78, 18.05], [-2.09, 3.41, 18.57], [-4.04, 5.65, 18.57], [-2.09, 1.78, 18.57], [-9.32, 7.28, 18.57], [-10.99, 4.53, 18.74], [-3.08, 4.52, 19.97], [-2.41, 1.09, 19.99], [-9.01, 7.98, 19.99], [-9.86, 3.44, 20.14], [-12.08, 5.57, 20.19], [-12.71, 9.03, 20.12], [-10.07, 9.03, 21.49], [-10.23, 2.74, 21.53], [-11.77, 6.26, 21.61], [-4.93, 1.16, 21.6], [-11.77, 7.89, 21.55], [-11.72, 3.2, 21.96], [-10.26, 5.85, 22.08], [-2.39, 5.83, 22.68], [-3.73, 3.27, 22.67], [-9.0, 8.02, 23.05], [-2.33, 1.09, 23.06], [-3.88, 6.41, 23.09], [-2.24, 2.71, 23.1], [-12.76, 9.02, 23.06], [-4.52, 5.85, 24.47], [-1.6, 3.37, 24.44], [-10.16, 3.92, 24.53], [-1.32, 0.0, 6.64], [-6.16, 7.88, 6.54], [-10.54, 1.19, 6.55], [-8.34, 4.53, 8.09], [-6.68, 7.21, 7.9], [-10.0, 1.85, 7.91], [-6.78, 5.59, 7.93], [-4.63, 3.48, 7.93], [-8.2, 7.74, 8.35], [-8.48, 1.32, 8.35], [-5.83, 1.36, 9.04], [-5.57, 7.71, 9.03], [-7.37, 3.4, 9.54], [-9.32, 5.66, 9.54], [-7.35, 1.77, 9.47], [-4.05, 7.29, 9.47], [-5.7, 4.53, 9.52], [-8.35, 4.53, 10.98], [-7.7, 1.08, 10.87], [-3.71, 7.99, 10.88], [-4.62, 3.45, 11.06], [-6.79, 5.62, 11.05], [-3.96, 0.0, 11.08], [-4.81, 9.07, 12.3], [-4.93, 2.75, 12.47], [-6.48, 6.32, 12.47], [-10.22, 1.12, 12.47], [-6.47, 7.95, 12.47], [-6.4, 3.24, 12.99], [-5.01, 5.82, 12.99], [-7.65, 5.82, 13.5], [-9.04, 3.24, 13.5], [-3.83, 7.95, 14.02], [-7.58, 1.12, 14.02], [-9.12, 6.32, 14.02], [-7.57, 2.75, 14.02], [-7.45, 9.07, 14.19], [-4.81, 9.07, 15.4], [-9.43, 5.64, 15.45], [-7.27, 3.43, 15.45], [-6.37, 7.96, 15.59], [-10.33, 1.1, 15.59], [-5.71, 4.53, 15.64], [-8.35, 4.53, 16.85], [-6.68, 7.28, 17.03], [-10.02, 1.78, 17.03], [-6.68, 5.65, 17.03], [-4.73, 3.41, 17.03], [-8.14, 7.78, 17.54], [-8.55, 1.29, 17.54], [-5.91, 1.29, 18.05], [-5.5, 7.78, 18.05], [-7.37, 3.41, 18.57], [-9.32, 5.65, 18.57], [-7.38, 1.78, 18.57], [-4.03, 7.28, 18.57], [-5.71, 4.53, 18.74], [-8.34, 4.55, 19.94], [-7.68, 1.09, 19.99], [-3.72, 7.98, 19.99], [-4.67, 3.47, 20.22], [-6.81, 5.63, 20.14], [-3.98, 0.03, 20.15], [-1.33, 0.01, 21.5], [-4.93, 2.78, 21.65], [-6.48, 6.31, 21.56], [-10.2, 1.12, 21.52], [-6.5, 7.94, 21.56], [-6.41, 3.21, 22.24], [-4.96, 5.87, 21.97], [-7.61, 5.81, 22.66], [-9.11, 3.21, 22.69], [-3.79, 8.02, 23.05], [-7.68, 0.98, 23.0], [-9.09, 6.41, 23.11], [-7.62, 2.57, 23.16], [-3.91, 0.02, 23.12], [-9.54, 5.79, 24.54], [-7.34, 3.08, 24.65], [-5.99, 4.57, 24.6], [-6.07, 8.94, 38.29], [-2.7, 7.0, 37.99], [-8.72, 8.44, 37.17], [-5.77, 6.49, 36.95], [-3.34, 5.06, 36.39], [-2.82, 0.03, 35.81], [-4.23, 7.83, 35.0], [-9.67, 9.04, 34.55], [-7.36, 7.52, 33.79], [-4.27, 5.56, 33.54], [-4.3, 1.04, 32.85], [-4.99, 8.21, 32.47], [-2.92, 7.0, 31.56], [-8.32, 8.12, 31.17], [-5.99, 6.62, 30.48], [-5.29, 1.62, 30.2], [-2.94, 0.15, 29.54], [-3.65, 7.31, 29.02], [-9.83, 9.05, 28.2], [-6.77, 7.26, 27.8], [-4.39, 5.73, 26.81], [-3.98, 0.67, 26.93], [-5.18, 8.37, 26.02], [-12.42, 6.28, 25.78], [-10.79, 2.9, 38.29], [-7.42, 0.95, 37.99], [-2.87, 2.4, 37.17], [-10.49, 0.45, 36.95], [-11.55, 8.08, 36.39], [-11.02, 3.05, 35.81], [-8.95, 1.78, 35.0], [-3.82, 3.0, 34.55], [-1.52, 1.47, 33.79], [-12.47, 8.58, 33.54], [-1.94, 4.06, 32.85], [-9.71, 2.16, 32.47], [-7.65, 0.95, 31.56], [-2.47, 2.08, 31.17], [-0.15, 0.58, 30.44], [-2.93, 4.65, 30.2], [-11.2, 3.16, 29.45], [-8.32, 1.3, 29.05], [-4.06, 3.11, 28.2], [-1.08, 1.16, 27.69], [-12.67, 8.69, 27.09], [-1.72, 3.64, 26.59], [-9.77, 2.05, 26.07], [-6.56, 0.13, 25.73], [-8.43, 5.92, 38.29], [-5.06, 3.98, 37.99], [-11.08, 5.42, 37.17], [-8.13, 3.47, 36.95], [-5.7, 2.04, 36.39], [-8.66, 6.07, 35.81], [-6.59, 4.81, 35.0], [-12.03, 6.02, 34.55], [-9.72, 4.5, 33.79], [-6.63, 2.54, 33.54], [-10.15, 7.08, 32.85], [-7.35, 5.18, 32.47], [-5.29, 3.97, 31.56], [-10.68, 5.1, 31.17], [-8.38, 3.61, 30.44], [-11.15, 7.66, 30.19], [-8.83, 6.18, 29.44], [-6.08, 4.39, 28.92], [-12.16, 6.01, 28.21], [-9.28, 4.09, 27.66], [-6.9, 2.61, 26.93], [-9.79, 6.64, 26.64], [-7.36, 5.4, 26.4], [-4.27, 3.06, 25.74]], "largest_force_eV_per_A": 0.073}, "notes_on_the_results": {"warnings": ["ZnSiO₃'s bare levels, and so the dipole, are those of its partly filled plane, and may be far from a real surface's. So may the line-up, where the crystals hardly bond."]}, "run_times": ["structure search with the learned potential PET-MAD and D3 (232 atoms): 741 s on 16 vCPUs (AMD EPYC).", "r²SCAN+rVV10 potentials and edges of a bulk crystal in our DFT code (20 atoms): 7 s on 16 vCPUs (AMD EPYC).", "HSE06 band edges of a bulk crystal in our DFT code (20 atoms): 13 s on 16 vCPUs (AMD EPYC).", "r²SCAN+rVV10 relaxation of a slab in our DFT code, 3 runs (72 to 232 atoms): 77 to 527 s each on 16 vCPUs (AMD EPYC).", "r²SCAN+rVV10 single point of a slab in our DFT code (232 atoms): 312 s on 60 vCPUs (AMD EPYC).", "r²SCAN+rVV10 single point of a slab in our DFT code, 2 runs (72 to 160 atoms): 81 to 141 s each on 16 vCPUs (AMD EPYC)."]}